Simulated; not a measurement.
{"reaction": "SiHCl3 + Zn(C2H5)2 → SiHCl2CH2CH3 + Zn(C2H5)Cl", "what": "Exchange of ligands in the gas: Cl on Si changes places with C2H5 on the Zn of Zn(C2H5)2.", "about": "One reaction of two uncharged molecules in the gas. The first is a precursor for atomic layer or chemical vapour deposition, a fragment of one or the product of its earlier exchanges, and the other a co-reactant, etchant, by-product or radical that it may meet. Such reactions run where doses overlap, and are only analogues of those on a surface. The reaction was listed by rule, so the same pair may react faster in another way, and its molecules may never have been made. Each is taken as a monomer, though some, such as BH3 and many of Al's, dimerise. Formulas show which atoms are joined, and no multiple bonds.", "method": {"program": "PySCF 2.15.1, in Gaussian basis sets with density fitting. Elements beyond Kr have scalar-relativistic core potentials, and lighter ones no relativity.", "search": "The learned potential OrbMol-v2 searched each molecule's shapes, conformers and spins. It sought the path from random guesses with the bonds half made, and by drawing the free molecules together, and followed each saddle down on both sides. Isomers of one complex are taken to interconvert freely.", "structures": "The lowest few forms of each molecule and the lowest path's saddles were relaxed in ωB97X-D3(BJ), in def2-TZVP with def2-SVP on C and H. So were that path's intermediates, and the reactants' complex and the deepest one where the potential binds them by over 34 kJ/mol, in one whole spin. That functional also gave the harmonic vibrations (by finite differences), the dipoles, the Mayer bond orders and the Hirshfeld charges, whose free atoms are spherical, spin-restricted Hartree–Fock ones.", "energies": "Single points on those structures in def2-TZVPD, with no counterpoise correction. ωB97M-V is the main method, and each molecule has the spin that is lowest in it. Open shells are unrestricted, and so is a singlet saddle, pair's complex or molecule with a partly filled d shell, where ωB97X-D3(BJ) finds that lower. Those states were tested for stability only in that functional, from which the others start. The d⁰ molecules of Cr, Ru and Os were tested too, unless a doubt says otherwise, but are taken as open shells only where all four functionals prefer that by 8 kJ/mol or more, since exact exchange favours it. Other singlet molecules are restricted and untested. r²SCAN has no exact exchange, and usually puts barriers too low. Spin–orbit coupling is left out, but for the levels of free O, OH and halogen atoms, which are from separate first-order PBE0 runs in our DFT code.", "CCSD(T)": "On restricted Hartree–Fock orbitals with a frozen core, in def2-TZVPP, plus MP2's change on going to def2-QZVPP. It isn't extrapolated to a complete basis. Transition metals' outer s and p shells, and the d shells of Ga to Br and In to I, are correlated in these valence bases with no counterpoise correction, which overbinds their saddles and complexes (by up to 26 kJ/mol, or 39%, in a few tests in MP2).", "thermal_terms": "Ideal gases at 1 bar, of rigid rotors with unscaled harmonic vibrations, each in one conformer. The entropy of modes under about 100 cm⁻¹ is damped by Grimme's formula. All the methods share these terms.", "rates": "Transition-state theory from the free reactants over each saddle, with Eckart's tunnelling. That is in series with their meeting, as hard spheres 5 Å across, and with the products' parting, by detailed balance with such a meeting (or for a single product, with its falling apart at kT/h). They're forward rates, in the limit of high pressure, with any complex in a steady state. An error of 10 kJ/mol changes one eightfold at 300 °C. The shared entropies' error can be tenfold too, and isn't in the spread."}, "known_errors": ["Against measurements on small molecules, ωB97M-V missed three of our five marks. Its reaction enthalpies are off by 7 kJ/mol on average (8%) in 27 cases with no transition metal, which passed, and by 20 (24%) in 14 with one, which missed. Its 16 rates of abstraction are off threefold on average, which passed. Its 12 other rates are off twentyfold, and their changes between like cases by 106%, which missed. The worst are its only two of transition metals: Ti(NMe2)4 with NH3 is ten million times too slow, for no known reason, and Fe(CO)4 with H2, which changes spin, 20,000 times too fast. Its 20 activation energies are off by 7 kJ/mol (42%), which missed. In that order CCSD(T), which lacks that Ti case, is off by 6%, 16%, elevenfold, eightfold and 21%. Four more cases have no calculated rate. Nearly all the rates are of silanes and germanes, and none is of Mo, W, Ru, Rh or Ir, nor of an exchange between centres, a silylation, an addition to an oxo or a transfer of O.", "In 47 random cases with a rate, most of them small, a separate search from other random starts gave one over ten times higher in 1 (2%), by 300,000 times, and over ten times lower in 2.", "DFT refines only the potential's lowest saddle for a stage, unless that fails. "], "molecules": {"SiHCl3": {"spin": "singlet", "reacting_bonds": ["Si–Cl 2.03 Å, order 1.22"], "charges_e": ["Si +0.35"], "dipole_D": 0.83, "symmetry_number": 3}, "Zn(C2H5)2": {"spin": "singlet", "reacting_bonds": ["Zn–C 1.96 Å, order 0.97"], "charges_e": ["Zn +0.48"], "dipole_D": 0.13, "symmetry_number": 2}, "SiHCl2CH2CH3": {"spin": "singlet", "reacting_bonds": ["Si–C 1.85 Å, order 1.10"], "charges_e": ["Si +0.36"], "dipole_D": 2.12, "symmetry_number": 1}, "Zn(C2H5)Cl": {"spin": "singlet", "reacting_bonds": ["Zn–Cl 2.11 Å, order 1.02"], "charges_e": ["Zn +0.50"], "dipole_D": 2.61, "symmetry_number": 1}}, "reaction_enthalpy_at_298_K_kJ_mol": {"ωB97M-V": -91.7, "PW6B95-D3(BJ)": -92.1, "PBE0-D3(BJ)": -92.9, "r²SCAN-D4": -89.9, "CCSD(T)": -87.3, "range": "5.6 kJ/mol, 6% of their mean size", "signs": "agree"}, "of_which_zero_point_kJ_mol": 3.5, "reaction_entropy_at_298_K_J_mol_K": -1.9, "ωB97M-V_reaction_free_energy_at_1_bar_kJ_mol": {"100 °C": -91.1, "200 °C": -91.0, "300 °C": -90.8, "400 °C": -90.7}, "paths": [{"whole_spin": "singlet", "tries": 200, "path": "The lowest found. A lower one may exist.", "stages": [{"saddle_between": "the reactants' complex and the products' complex, by descents on the potential, whose saddle is like this one", "imaginary_mode_cm-1": "162i", "enthalpy_over_the_free_reactants_at_298_K_kJ_mol": {"ωB97M-V": 66.5, "PW6B95-D3(BJ)": 57.6, "PBE0-D3(BJ)": 59.0, "r²SCAN-D4": 61.4, "range": "8.9 kJ/mol, 15% of their mean size", "signs": "agree"}, "of_which_zero_point_kJ_mol": 3.3, "entropy_at_298_K_J_mol_K": -185.8, "parting": ["Si–Cl 2.11 Å, order 0.98", "Zn–C 2.11 Å, order 0.53"], "forming": ["Si–C 2.28 Å, order 0.54", "Zn–Cl 2.59 Å, order 0.26"], "other_bonds_between_the_two": ["Si–Zn 2.68 Å, order 0.13", "Cl–Zn 2.60 Å, order 0.26"], "charge_on_the_first_reactants_atoms_e": -0.12, "structure_Å": "Cl 0.00 0.00 0.00; Si 1.44 1.31 0.81; H 2.79 1.35 0.23; Cl 0.50 2.74 2.06; Cl 1.99 0.05 2.41; Zn -0.76 2.47 -0.21; C -2.69 2.74 -0.25; H -3.07 2.41 -1.23; H -2.90 3.82 -0.20; C -3.40 1.99 0.89; H -3.22 0.91 0.84; H -3.06 2.33 1.88; H -4.50 2.14 0.85; C 1.20 2.78 -0.92; H 2.03 3.32 -0.44; H 0.58 3.65 -1.25; C 1.64 2.02 -2.18; H 2.31 1.19 -1.93; H 2.18 2.67 -2.89; H 0.78 1.59 -2.71"}]}], "rates": {"°C": [100, 200, 300, 400], "log10_rate_constant_cm3_per_molecule_and_s": {"ωB97M-V": [-25.5, -23.4, -22.0, -21.0], "PW6B95-D3(BJ)": [-24.2, -22.4, -21.2, -20.3], "PBE0-D3(BJ)": [-24.4, -22.6, -21.3, -20.4], "r²SCAN-D4": [-24.8, -22.8, -21.5, -20.6], "range": [1.3, 1.0, 0.8, 0.7]}, "ωB97M-V_log10_chance_per_collision": [-15.9, -13.9, -12.5, -11.6], "ωB97M-V_limited_at_300_°C_by": "a saddle", "ωB97M-V_tunnelling_factor_at_the_highest_saddle": [1.0, 1.0, 1.0, 1.0]}, "run_times": ["search over shapes, conformers and spins, with the learned potential OrbMol-v2, 4 runs (5 to 15 atoms): 15 to 30 s each on 4 vCPUs (AMD EPYC).", "ωB97X-D3(BJ) relaxations and vibrations, and single points in four functionals, in PySCF, 3 runs (5 to 15 atoms): 83 to 303 s each on 8 vCPUs (AMD EPYC, Intel Xeon).", "ωB97X-D3(BJ) relaxations and vibrations, and single points in four functionals, in PySCF (9 atoms): 205 s on 4 vCPUs (AMD EPYC).", "search for a reaction's path, with the learned potential OrbMol-v2, 2 runs (20 atoms): 358 to 605 s each on 16 vCPUs (AMD EPYC, Intel Xeon).", "ωB97X-D3(BJ) saddle search and vibrations, and single points in four functionals, in PySCF (20 atoms): 1,001 s on 16 vCPUs (AMD EPYC).", "CCSD(T) in a triple-zeta basis, and MP2 in that and a quadruple-zeta one, in PySCF (5 atoms): 143 s on 4 vCPUs (AMD EPYC).", "CCSD(T) in a triple-zeta basis, and MP2 in that and a quadruple-zeta one, in PySCF (15 atoms): 1,568 s on 16 vCPUs (AMD EPYC).", "CCSD(T) in a triple-zeta basis, and MP2 in that and a quadruple-zeta one, in PySCF, 2 runs (9 to 11 atoms): 350 to 360 s each on 8 vCPUs (AMD EPYC)."]}